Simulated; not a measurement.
{"reaction": "TiF4 + SiH4 → Ti(SiH3)F3 + HF", "what": "Silylation in the gas: the SiH3 of SiH4 takes the place of F on Ti, and that leaves with its H.", "about": "One reaction of two uncharged molecules in the gas. The first is a precursor for atomic layer or chemical vapour deposition, a fragment of one or the product of its earlier exchanges, and the other a co-reactant, etchant, by-product or radical that it may meet. Such reactions run where doses overlap, and are only analogues of those on a surface. The reaction was listed by rule, so the same pair may react faster in another way, and its molecules may never have been made. Each is taken as a monomer, though some, such as BH3 and many of Al's, dimerise. Formulas show which atoms are joined, and no multiple bonds.", "method": {"program": "PySCF 2.15.1, in Gaussian basis sets with density fitting. Elements beyond Kr have scalar-relativistic core potentials, and lighter ones no relativity.", "search": "The learned potential OrbMol-v2 searched each molecule's shapes, conformers and spins. It sought the path from random guesses with the bonds half made, and by drawing the free molecules together, and followed each saddle down on both sides. Isomers of one complex are taken to interconvert freely.", "structures": "The lowest few forms of each molecule and the lowest path's saddles were relaxed in ωB97X-D3(BJ), in def2-TZVP with def2-SVP on C and H. So were that path's intermediates, and the reactants' complex and the deepest one where the potential binds them by over 34 kJ/mol, in one whole spin. That functional also gave the harmonic vibrations (by finite differences), the dipoles, the Mayer bond orders and the Hirshfeld charges, whose free atoms are spherical, spin-restricted Hartree–Fock ones.", "energies": "Single points on those structures in def2-TZVPD, with no counterpoise correction. ωB97M-V is the main method, and each molecule has the spin that is lowest in it. Open shells are unrestricted, and so is a singlet saddle, pair's complex or molecule with a partly filled d shell, where ωB97X-D3(BJ) finds that lower. Those states were tested for stability only in that functional, from which the others start. The d⁰ molecules of Cr, Ru and Os were tested too, unless a doubt says otherwise, but are taken as open shells only where all four functionals prefer that by 8 kJ/mol or more, since exact exchange favours it. Other singlet molecules are restricted and untested. r²SCAN has no exact exchange, and usually puts barriers too low. Spin–orbit coupling is left out, but for the levels of free O, OH and halogen atoms, which are from separate first-order PBE0 runs in our DFT code.", "CCSD(T)": "On restricted Hartree–Fock orbitals with a frozen core, in def2-TZVPP, plus MP2's change on going to def2-QZVPP. It isn't extrapolated to a complete basis. Transition metals' outer s and p shells, and the d shells of Ga to Br and In to I, are correlated in these valence bases with no counterpoise correction, which overbinds their saddles and complexes (by up to 26 kJ/mol, or 39%, in a few tests in MP2).", "thermal_terms": "Ideal gases at 1 bar, of rigid rotors with unscaled harmonic vibrations, each in one conformer. The entropy of modes under about 100 cm⁻¹ is damped by Grimme's formula. All the methods share these terms.", "rates": "Transition-state theory from the free reactants over each saddle, with Eckart's tunnelling. That is in series with their meeting, as hard spheres 5 Å across, and with the products' parting, by detailed balance with such a meeting (or for a single product, with its falling apart at kT/h). They're forward rates, in the limit of high pressure, with any complex in a steady state. An error of 10 kJ/mol changes one eightfold at 300 °C. The shared entropies' error can be tenfold too, and isn't in the spread."}, "known_errors": ["Against measurements on small molecules, ωB97M-V missed three of our five marks. Its reaction enthalpies are off by 7 kJ/mol on average (8%) in 27 cases with no transition metal, which passed, and by 20 (24%) in 14 with one, which missed. Its 16 rates of abstraction are off threefold on average, which passed. Its 12 other rates are off twentyfold, and their changes between like cases by 106%, which missed. The worst are its only two of transition metals: Ti(NMe2)4 with NH3 is ten million times too slow, for no known reason, and Fe(CO)4 with H2, which changes spin, 20,000 times too fast. Its 20 activation energies are off by 7 kJ/mol (42%), which missed. In that order CCSD(T), which lacks that Ti case, is off by 6%, 16%, elevenfold, eightfold and 21%. Four more cases have no calculated rate. Nearly all the rates are of silanes and germanes, and none is of Mo, W, Ru, Rh or Ir, nor of an exchange between centres, a silylation, an addition to an oxo or a transfer of O.", "In 47 random cases with a rate, most of them small, a separate search from other random starts gave one over ten times higher in 1 (2%), by 300,000 times, and over ten times lower in 2.", "DFT refines only the potential's lowest saddle for a stage, unless that fails. "], "molecules": {"TiF4": {"spin": "singlet", "reacting_bonds": ["Ti–F 1.74 Å, order 0.98"], "dipole_D": 0.0, "symmetry_number": 12}, "SiH4": {"spin": "singlet", "reacting_bonds": ["H–Si 1.48 Å, order 0.96"], "dipole_D": 0.0, "symmetry_number": 12}, "Ti(SiH3)F3": {"spin": "singlet", "reacting_bonds": ["Ti–Si 2.54 Å, order 0.96"], "dipole_D": 0.55, "symmetry_number": 3}, "HF": {"spin": "singlet", "reacting_bonds": ["H–F 0.93 Å, order 0.97"], "dipole_D": 1.9, "symmetry_number": 1}}, "reaction_enthalpy_at_298_K_kJ_mol": {"ωB97M-V": 191.2, "PW6B95-D3(BJ)": 187.8, "PBE0-D3(BJ)": 182.9, "r²SCAN-D4": 205.6, "CCSD(T)": 187.9, "range": "22.7 kJ/mol, 12% of their mean size", "signs": "agree"}, "of_which_zero_point_kJ_mol": -0.5, "reaction_entropy_at_298_K_J_mol_K": 25.5, "ωB97M-V_reaction_free_energy_at_1_bar_kJ_mol": {"100 °C": 182.0, "200 °C": 179.7, "300 °C": 177.1, "400 °C": 174.5}, "paths": [{"whole_spin": "singlet", "tries": 192, "path": "The lowest found. A lower one may exist.", "stages": [{"saddle_between": "the reactants' complex and the products' complex, by descents in DFT", "imaginary_mode_cm-1": "787i", "enthalpy_over_the_free_reactants_at_298_K_kJ_mol": {"ωB97M-V": 210.2, "PW6B95-D3(BJ)": 203.5, "PBE0-D3(BJ)": 190.7, "r²SCAN-D4": 190.8, "CCSD(T)": 209.2, "range": "19.5 kJ/mol, 10% of their mean size", "signs": "agree"}, "of_which_zero_point_kJ_mol": -1.4, "entropy_at_298_K_J_mol_K": -121.9, "parting": ["Ti–F 2.05 Å, order 0.43", "H–Si 1.90 Å, order 0.25"], "forming": ["Ti–Si 2.72 Å, order 0.72", "H–F 1.11 Å, order 0.51"], "other_bonds_between_the_two": ["Ti–H 1.96 Å, order 0.17"], "charge_on_the_first_reactants_atoms_e": -0.12, "structure_Å": "Ti 0.00 0.00 0.00; F 1.68 -0.18 0.43; F -1.20 -0.14 1.26; F -0.30 -1.43 -0.98; F 0.11 2.03 0.24; Si -0.71 0.97 -2.44; H -2.03 0.32 -2.55; H -0.82 2.39 -2.88; H 0.32 0.28 -3.26; H -0.20 1.78 -0.80"}]}], "rates": {"°C": [100, 200, 300, 400], "log10_rate_constant_cm3_per_molecule_and_s": {"ωB97M-V": [-42.1, -35.7, -31.5, -28.6], "PW6B95-D3(BJ)": [-41.1, -35.0, -30.9, -28.1], "PBE0-D3(BJ)": [-39.4, -33.6, -29.8, -27.1], "r²SCAN-D4": [-39.5, -33.7, -29.9, -27.1], "CCSD(T)": [-41.9, -35.6, -31.5, -28.5], "range": [2.7, 2.1, 1.7, 1.5]}, "ωB97M-V_log10_chance_per_collision": [-32.7, -26.4, -22.3, -19.3], "ωB97M-V_limited_at_300_°C_by": "a saddle", "ωB97M-V_tunnelling_factor_at_the_highest_saddle": [1.5, 1.3, 1.2, 1.1]}, "run_times": ["search over shapes, conformers and spins, with the learned potential OrbMol-v2, 4 runs (2 to 8 atoms): 12 to 26 s each on 4 vCPUs (AMD EPYC, Intel Xeon).", "ωB97X-D3(BJ) relaxations and vibrations, and single points in four functionals, in PySCF, 2 runs (5 to 8 atoms): 105 to 225 s each on 8 vCPUs (AMD EPYC).", "ωB97X-D3(BJ) relaxations and vibrations, and single points in four functionals, in PySCF, 2 runs (2 to 5 atoms): 10 to 24 s each on 4 vCPUs (AMD EPYC).", "search for a reaction's path, with the learned potential OrbMol-v2, 2 runs (10 atoms): 182 to 334 s each on 16 vCPUs (AMD EPYC).", "ωB97X-D3(BJ) saddle search and vibrations, and single points in four functionals, in PySCF (10 atoms): 1,038 s on 8 vCPUs (AMD EPYC).", "CCSD(T) in a triple-zeta basis, and MP2 in that and a quadruple-zeta one, in PySCF (10 atoms): 746 s on 16 vCPUs (AMD EPYC).", "CCSD(T) in a triple-zeta basis, and MP2 in that and a quadruple-zeta one, in PySCF, 2 runs (5 to 8 atoms): 162 to 671 s each on 8 vCPUs (AMD EPYC).", "CCSD(T) in a triple-zeta basis, and MP2 in that and a quadruple-zeta one, in PySCF, 2 runs (2 to 5 atoms): 4 to 38 s each on 4 vCPUs (AMD EPYC)."]}